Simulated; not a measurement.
{"material": "Fm-3m Co₂FeSi(110) on Fddd Sc₂Te₃(001)", "family": "metals on semiconductors and insulators", "design": {"substrate": "Sc2Te3", "film": "Co2FeSi", "fit": 1}, "method": "One abrupt interface between two stoichiometric slabs in vacuum, at 0 K, with the film strained to the substrate. Indices are on the axes of each space group's standard setting. Each crystal was relaxed beforehand in r²SCAN+rVV10 in VASP. The learned potential PET-MAD ranked its faces and endings, and with D3 chose the arrangement, and but for magnetic metals and some other magnets set the film's thinning and inner displacements and each slab's far face, which DFT holds as they are. r²SCAN+rVV10 in our DFT code (PAW, 480 eV, dipole correction) relaxed up to 6 Å on each side of the interface, and the same atoms of each slab alone, for up to three pairs of endings. The values are those of the pair with the highest work of separation less the cost of its two cuts, which is the potential's less what the bare slabs gain in DFT. Band edges are those of the unstrained bulk crystals in HSE06, plus any spin–orbit shift from r²SCAN in VASP, lined up by the atoms' potentials in each slab's middle, and followed to the interface along any field there.", "check_against_measurements": {"summary": "The barriers were compared with published measurements on 249 pairs, whatever face was measured and with a pair's two barriers related by its measured gap, and were 0.45 eV off for electrons and 0.53 for holes (root mean square), with the largest misses on wide gaps. Their differences between two substrates under one metal beat predicting none, though for electrons only narrowly without the gaps of over 5 eV, but those between two metals on one substrate didn't: they were 0.44 eV off against 0.38, though 70% of those measured at 0.2 eV or more had the right sign. The works were compared with those of 62 pairs, mostly from liquid drops on ceramics or glass and then raised by 28% (the median by which the solid metals' calculated surface energies exceed their liquids' measured surface tensions), and were 0.76 J/m² too high on average, most of all on nitrides, SiC and diamond, and their differences were worse than predicting none (1.04 against 0.54 J/m²). The dipole is unchecked. Where two metals' barriers were calculated to differ by 0.65 eV or more, the measured difference was typically a third of that, so a ranking of metals is the calculation's, and may not hold in real contacts. The 25 electron barriers that were calculated at 0.6 eV or less, with 1.5 eV or more for holes, were 0.5 eV too low on average. About a fifth of the library was added after this comparison: most of its magnets, ordered alloys and semimetals, every crystal of over 24 atoms, and those with Pr, Nd or a noble gas. Eleven electron barriers with those metals, seven of them Cr's, were then 0.77 eV off, or 0.43 without Cr on BN, which was 2.2 eV too low. Three more were stopped unfinished.", "properties": {"electron barrier": {"bar": "missed, with an error in a change of substrate of 0.63 eV, against a bar of 0.40 and 1.31 for predicting no change", "least_change_taken_as_resolved": "0.65 eV"}, "hole barrier": {"bar": "missed, with an error in a change of substrate of 0.80 eV, against a bar of 0.40 and 1.71 for predicting no change", "least_change_taken_as_resolved": "0.8 eV"}}, "failed": {"a barrier's change between two metals on one substrate": "an error of 0.44 eV, against a bar of 0.40 and 0.38 for predicting no change", "work of separation": "an error in a change of 1.04 J/m², against a bar of 0.45 and 0.54 for predicting no change"}}, "known_limit": "Against measurements of liquid metals on crystals with a gap, this method's works of separation did worse than predicting no change. They are those of ideal, clean faces, and can be many times the measured ones, above all on diamond, SiC and nitrides.", "warnings": ["r²SCAN often makes a magnetic metal's moments too large, as it may Co₂FeSi's.", "Nothing tests how far the two crystals would react in time, or whether this interface could be grown. Other faces, endings or oxygen contents can give very different values."], "caution": "Some of these results are doubtful; see the notes after them.", "substrate": {"formula": "Sc2Te3", "space_group": "Fddd", "lattice_lengths_A": [8.261, 11.688, 24.725], "face": "(001)", "cells_in_the_ending": 1, "outer_planes_before_relaxing": "ScTe₂, Sc₂Te₂ at 2.1 Å", "on_the_relaxed_bare_face": "each element's outermost atom lies at a depth of 0.0 Å for Te and 0.5 Å for Sc", "hse06_gap_eV": 0.33, "r2scan_rvv10_gap_without_spin_orbit_coupling_eV": 0.25, "spin_orbit_coupling_included": true, "bare_ionisation_energy_eV": 4.74, "bare_electron_affinity_eV": 4.41}, "film": {"formula": "Co2FeSi", "space_group": "Fm-3m", "lattice_lengths_A": [5.587, 5.587, 5.587], "face": "(110)", "cells_in_the_ending": 1, "outer_planes_before_relaxing": "Co₂FeSi, Co₂FeSi at 2.0 Å", "on_the_relaxed_bare_face": "each element's outermost atom lies at a depth of 0.0 Å for Si, 0.0 Å for Fe and 0.1 Å for Co", "note": "The lattice lengths are the unstrained crystal's, and the bare levels the strained film's.", "bare_work_function_eV": 4.76}, "fit": "2 cells of Co₂FeSi(110) on 1 of Sc₂Te₃(001), with [1-12] along [110], in 48.3 Å² and 88 atoms; the film is strained by +4.6% and +4.5% in the plane and −5.0% along its normal", "values": {"electron_barrier_eV": 0.12, "hole_barrier_eV": 0.21, "work_of_separation_J_per_m2": 1.78, "shortest_distance_across_A": 2.57, "interface_dipole_eV": 0.23}, "standard_errors": {"electron_barrier_eV": 0.2, "hole_barrier_eV": 0.2, "interface_dipole_eV": 0.2}, "definitions": {"electron_barrier_eV": "The substrate's conduction edge less the Fermi level.", "hole_barrier_eV": "The Fermi level less the substrate's valence edge.", "work_of_separation_J_per_m2": "The energy to part the interface into two relaxed slabs, with the film still strained.", "shortest_distance_across_A": "The shortest distance between an atom of the substrate and one of the film.", "interface_dipole_eV": "How far joining raises the film's levels against the substrate's, from where a common vacuum level puts them.", "standard_errors": "Rough allowances for tied endings, a field in a slab, charge in r²SCAN's bands or a semimetal's gap on the k-mesh. They aren't statistical, and leave out the method's own error."}, "search": ["the learned potential PET-MAD, with D3's dispersion, relaxed 32 placings, and has a work of separation of 1.68 J/m² for this one", "Sc₂Te₃ ends, before relaxing and in one cell of its face, in ScTe₂, Sc₂Te₂ at 2.1 Å", "Co₂FeSi ends, before relaxing and in one cell of its face, in Co₂FeSi, Co₂FeSi at 2.0 Å", "the potential has no spin, and was given Ni in place of Co and Cr in place of Fe", "in the search, magnetic Co₂FeSi kept its bulk's structure throughout"], "other_endings": [], "bonding": "shortest distance across 2.57 Å (Co–Te, the film's atom first); contacts within 1.17 times their covalent radii and 0.7 Å of both atoms' shortest: Co–Te 8.3 per nm² at 2.57–2.63 Å, Co–Sc 4.1 per nm² at 2.66 Å, Fe–Te 8.3 per nm² at 2.88 Å, Si–Sc 4.1 per nm² at 3.03–3.04 Å", "magnetism": ["bulk Co₂FeSi is ferromagnetic, with 1.5 µB on Co and 3.1 µB on Fe and 6.0 µB for each formula unit, which came lowest from 10 collinear starts in VASP's r²SCAN before it was relaxed, by 186 meV for each magnetic atom; longer and non-collinear orders weren't tried, and the real crystal's may differ", "in our DFT code's spheres, which differ from VASP's, its magnetic atoms nearest the interface have 1.4 µB on Co and 3.2 µB on Fe, against 1.6 µB on Co and 3.2 µB on Fe at the bare face; inside the slab they have 1.5 µB on Co and 3.1 µB on Fe", "with spins started as in the bulk, the joined cell has 71.1 µB, and its parts 71.2"], "moments_of_the_structures_atoms_bohr_magnetons": [0.0, 0.0, 0.0, 0.0, -0.0, -0.0, 0.0, 0.0, -0.0, -0.0, -0.0, -0.0, 0.0, 0.0, -0.0, -0.0, 0.0, 0.0, -0.0, -0.0, 0.0, 0.0, -0.0, -0.0, 0.0, 0.0, -0.0, -0.01, 0.0, 0.0, 0.01, 0.01, -0.0, -0.02, 0.0, 0.0, -0.02, -0.04, 0.05, 0.05, 1.64, 1.64, 3.15, -0.04, 1.5, 1.5, 3.05, -0.02, 1.49, 1.49, 3.08, -0.02, 1.5, 1.5, 3.09, -0.01, 1.53, 1.53, 3.06, -0.0, 1.42, 1.42, 3.19, 0.0, 1.64, 1.64, 3.15, -0.04, 1.5, 1.5, 3.05, -0.02, 1.49, 1.49, 3.08, -0.02, 1.52, 1.52, 3.09, -0.01, 1.53, 1.53, 3.07, -0.0, 1.43, 1.43, 3.19, 0.0], "structure": {"cell_A": [[7.156, 0.0, 0.0], [2.388, 6.746, 0.0], [0.0, 0.0, 48.0]], "symbols": "Te Te Sc Sc Te Te Sc Sc Te Te Te Te Sc Sc Te Te Sc Sc Te Te Te Te Sc Sc Te Te Sc Sc Te Te Te Te Sc Sc Te Te Sc Sc Te Te Co Co Fe Si Co Co Fe Si Co Co Fe Si Co Co Fe Si Co Co Fe Si Co Co Fe Si Co Co Fe Si Co Co Fe Si Co Co Fe Si Co Co Fe Si Co Co Fe Si Co Co Fe Si", "substrate_atoms": 40, "positions_from_the_learned_potential_A": [[7.02, 4.97, 6.95], [2.53, 1.78, 6.95], [4.77, 3.38, 7.5], [3.58, 0.0, 8.99], [6.02, 1.58, 9.2], [3.52, 5.17, 9.2], [8.35, 3.37, 8.99], [4.77, 3.38, 11.19], [2.4, 1.71, 11.12], [7.15, 5.04, 11.12], [3.58, 5.06, 13.2], [5.96, 1.69, 13.2], [1.19, 3.37, 13.22], [4.77, 3.37, 15.24], [7.14, 5.08, 15.25], [2.4, 1.66, 15.25], [2.39, 6.75, 15.26], [1.19, 3.37, 17.28], [5.96, 1.69, 17.31], [3.58, 5.06, 17.31], [2.39, 1.69, 19.38], [7.16, 5.06, 19.38], [0.0, -0.0, 19.41], [8.35, 3.37, 21.42], [3.6, 5.03, 21.43], [5.95, 1.71, 21.43], [5.97, 6.75, 21.44], [0.0, -0.0, 23.46], [7.16, 5.06, 23.49], [2.39, 1.69, 23.49], [5.96, 1.7, 25.52], [3.59, 5.04, 25.52], [3.58, 0.0, 25.54], [2.39, 6.74, 27.51], [2.35, 1.73, 27.6], [7.2, 4.99, 27.59], [4.77, 3.37, 27.52], [5.97, 6.73, 29.5], [3.52, 5.01, 29.62], [6.02, 1.72, 29.61], [3.58, 2.52, 41.05], [1.19, 0.84, 41.05], [1.19, 3.37, 41.05], [5.96, 1.68, 41.05], [7.16, 2.52, 39.18], [2.39, 4.21, 39.18], [2.39, 6.74, 39.18], [2.38, 1.68, 39.18], [3.58, 2.52, 37.3], [1.19, 0.84, 37.3], [1.19, 3.37, 37.3], [5.96, 1.68, 37.3], [7.16, 2.52, 35.42], [2.39, 4.21, 35.42], [2.39, 6.74, 35.42], [2.38, 1.68, 35.42], [3.58, 2.52, 33.55], [1.19, 0.84, 33.55], [1.19, 3.37, 33.55], [5.96, 1.68, 33.55], [7.16, 2.52, 31.67], [2.39, 4.21, 31.67], [2.39, 6.74, 31.67], [2.38, 1.68, 31.67], [8.35, 5.9, 41.05], [5.96, 4.21, 41.05], [5.96, 6.74, 41.05], [3.58, 5.05, 41.05], [4.77, 5.9, 39.18], [4.77, 0.84, 39.18], [4.77, 3.37, 39.18], [7.16, 5.05, 39.18], [8.35, 5.9, 37.3], [5.96, 4.21, 37.3], [5.96, 6.74, 37.3], [3.58, 5.05, 37.3], [4.77, 5.9, 35.42], [4.77, 0.84, 35.42], [4.77, 3.37, 35.42], [7.16, 5.05, 35.42], [8.35, 5.9, 33.55], [5.96, 4.21, 33.55], [5.96, 6.74, 33.55], [3.58, 5.05, 33.55], [4.77, 5.9, 31.67], [4.77, 0.84, 31.67], [4.77, 3.37, 31.67], [7.16, 5.05, 31.67]], "relaxed_positions_A": [[7.02, 4.97, 6.95], [2.53, 1.78, 6.95], [4.77, 3.38, 7.5], [3.58, 0.0, 8.99], [6.02, 1.58, 9.2], [3.52, 5.17, 9.2], [8.35, 3.37, 8.99], [4.77, 3.38, 11.19], [2.4, 1.71, 11.12], [7.15, 5.04, 11.12], [3.58, 5.06, 13.2], [5.96, 1.69, 13.2], [1.19, 3.37, 13.22], [4.77, 3.37, 15.24], [7.14, 5.08, 15.25], [2.4, 1.66, 15.25], [2.39, 6.75, 15.26], [1.19, 3.37, 17.28], [5.96, 1.69, 17.31], [3.58, 5.06, 17.31], [2.39, 1.69, 19.38], [7.16, 5.06, 19.38], [0.0, 0.0, 19.41], [8.35, 3.37, 21.42], [3.6, 5.03, 21.43], [5.95, 1.71, 21.43], [5.97, 6.75, 21.44], [0.0, 0.0, 23.46], [7.16, 5.06, 23.49], [2.39, 1.69, 23.49], [5.96, 1.7, 25.52], [3.59, 5.04, 25.52], [3.58, -0.0, 25.55], [2.39, 6.74, 27.5], [2.36, 1.73, 27.61], [7.19, 5.0, 27.61], [4.77, 3.37, 27.51], [5.97, 6.74, 29.54], [3.52, 5.01, 29.63], [6.03, 1.73, 29.63], [3.58, 2.53, 41.21], [1.19, 0.84, 41.21], [1.19, 3.37, 41.21], [5.96, 1.69, 41.21], [7.15, 2.53, 39.33], [2.38, 4.22, 39.33], [2.39, 6.75, 39.33], [2.38, 1.69, 39.33], [3.58, 2.53, 37.46], [1.19, 0.84, 37.46], [1.19, 3.37, 37.46], [5.96, 1.69, 37.46], [7.14, 2.51, 35.55], [2.41, 4.23, 35.55], [2.39, 6.74, 35.54], [2.38, 1.68, 35.54], [3.59, 2.53, 33.62], [1.19, 0.83, 33.62], [1.19, 3.37, 33.64], [5.97, 1.69, 33.63], [7.17, 2.53, 31.79], [2.38, 4.21, 31.79], [2.39, 6.74, 31.64], [2.38, 1.7, 31.75], [8.35, 5.9, 41.21], [5.96, 4.22, 41.21], [5.96, 6.75, 41.21], [3.58, 5.06, 41.21], [4.77, 5.9, 39.33], [4.77, 0.84, 39.33], [4.77, 3.37, 39.33], [7.16, 5.06, 39.33], [8.35, 5.9, 37.46], [5.96, 4.22, 37.46], [5.96, 6.75, 37.46], [3.58, 5.06, 37.46], [4.75, 5.89, 35.55], [4.79, 0.86, 35.55], [4.77, 3.37, 35.54], [7.16, 5.06, 35.54], [8.35, 5.91, 33.62], [5.95, 4.21, 33.62], [5.97, 6.74, 33.64], [3.57, 5.05, 33.63], [4.78, 5.9, 31.77], [4.77, 0.84, 31.77], [4.77, 3.37, 31.64], [7.17, 5.05, 31.75]], "largest_force_eV_per_A": 0.041}, "notes_on_the_results": {"warnings": ["r²SCAN all but closes Sc₂Te₃'s gap, so its edges are less sure.", "The Fermi level has reached r²SCAN's own conduction band, whose carriers hold it back, so the barriers are less sure. The edges are read just behind the relaxed atoms."]}, "run_times": ["structure search with the learned potential PET-MAD and D3 (88 atoms): 113 s on 16 vCPUs (AMD EPYC).", "r²SCAN+rVV10 potentials and edges of a bulk crystal in our DFT code (20 atoms): 26 s on 16 vCPUs (Intel Xeon).", "HSE06 band edges of a bulk crystal in our DFT code (20 atoms): 36 s on 60 vCPUs (AMD EPYC).", "r²SCAN+rVV10 relaxation of a slab in our DFT code, 4 runs (40 to 88 atoms): 52 to 4,316 s each on 16 vCPUs (AMD EPYC, Intel Xeon).", "r²SCAN+rVV10 single point of a slab in our DFT code (88 atoms): 560 s on 60 vCPUs (AMD EPYC).", "r²SCAN+rVV10 single point of a slab in our DFT code, 2 runs (40 to 48 atoms): 63 to 431 s each on 16 vCPUs (AMD EPYC)."]}